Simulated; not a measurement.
{"series": "Guests between the atoms in InAl3As4 (P-43m)", "what_changes": "the guest", "about": "These values are gathered from the members' own records, and the series may have further members that aren't given here. A pair of members is compared in the methods that have both. The methods disagree on it if two put it in opposite orders, each by more than any stated margin, and it's otherwise too close to tell if one is within that margin. Signs are counted likewise. A percentage is null where the mean size is within the margin. Agreement between methods doesn't show that they're right.", "quantities": [{"quantity": "the donor level, at which it stops being positive, in eV below the conduction-band bottom", "methods_and_checks": ["Each member is one guest atom in a supercell at one k-point, corrected for the cell's size, and usually by a larger cell in r²SCAN, which in narrow gaps has four. With VASP its structures were searched for in PBEsol and relaxed in r²SCAN, with rVV10 where that is named. The hybrids HSE06 and DD-RSH-CAM, in our DFT code, start mainly from those and from each other's, and r²SCAN's levels are set against HSE06's band edges, so the three aren't independent. Spin–orbit coupling is left out. Where an element has several sites, members may be on different ones. A value that isn't settled is left out, and the members' own records have further doubts. On 104 measured levels r²SCAN was 14% of the gap off on average, which passed our mark. It missed on 3d metals on a site and in Ge. On 105 measured levels HSE06 was 13% of the gap off on average, which passed our mark. It missed on 3d metals on a site, on interstitials and in Ge. On 98 measured levels DD-RSH-CAM was 16% of the gap off on average, which passed our mark. It missed on 3d metals on a site, on interstitials, in Ge, on single acceptors, on interstitial hydrogen and on 3d metals. The tests of the method as it's run here weren't blind: the calculation, and our rules for which values count, were refined after results on those cases had been seen, though nothing was fitted to them. In earlier blind tests against measurement, all three passed our mark on hydrogen and missed it on single donors, and r²SCAN passed it on 3d metals and missed it on single acceptors. A level in the gap is never negative, so the tally of signs says nothing here."], "members": [{"member": "H", "note": "It is (+1/−1) in each method.", "r²SCAN": 1.17, "HSE06": 1.16, "DD-RSH-CAM": 1.21}, {"member": "Li", "note": "A hydrogen-like model gives it in each method.", "r²SCAN": 0.05, "HSE06": 0.06, "DD-RSH-CAM": 0.06}, {"member": "B", "note": "It is (+1/−1) in HSE06 and DD-RSH-CAM. It was also given starting structures that our other runs suggested, which other members may have lacked. At a charge of +3 it has taken one Al's site in r²SCAN, so the atom without a site is the host's.", "r²SCAN": 0.72, "HSE06": 0.72, "DD-RSH-CAM": 0.76}, {"member": "C", "note": "It was also given starting structures that our other runs suggested, which other members may have lacked. At a charge of 0 it has taken one As's site in r²SCAN, so the atom without a site is the host's.", "r²SCAN": 1.59, "HSE06": 1.65, "DD-RSH-CAM": 1.66}, {"member": "N", "note": "It was also given starting structures that our other runs suggested, which other members may have lacked.", "r²SCAN": 1.43, "HSE06": 1.38, "DD-RSH-CAM": 1.38}, {"member": "O", "note": "It is (+2/0) in each method. It was also given starting structures that our other runs suggested, which other members may have lacked.", "r²SCAN": 2.0, "HSE06": 1.99, "DD-RSH-CAM": 2.03}, {"member": "F", "note": "It is (+1/−1) in each method.", "r²SCAN": 1.9, "HSE06": 1.85, "DD-RSH-CAM": 1.88}, {"member": "Na", "note": "A hydrogen-like model gives it in each method.", "r²SCAN": 0.05, "HSE06": 0.06, "DD-RSH-CAM": 0.06}, {"member": "Mg", "note": "It is (+2/0) in each method. At a charge of 0 it has taken one In's site in r²SCAN, so the atom without a site is the host's.", "r²SCAN": 0.49, "HSE06": 0.5, "DD-RSH-CAM": 0.53}, {"member": "Si", "note": "It is (+2/0) in each method. At a charge of +4 it has taken one Al's site in r²SCAN, so the atom without a site is the host's.", "r²SCAN": 1.16, "HSE06": 1.16, "DD-RSH-CAM": 1.17}, {"member": "P", "note": "It is (+1/−1) in each method. It was also given starting structures that our other runs suggested, which other members may have lacked.", "r²SCAN": 0.93, "HSE06": 0.91, "DD-RSH-CAM": 0.95}, {"member": "Cl", "note": "It is (+1/−1) in each method.", "r²SCAN": 1.19, "HSE06": 1.2, "DD-RSH-CAM": 1.26}, {"member": "Ar", "note": "It is (+2/0) in each method. Its charges are probably the host's.", "r²SCAN": 1.87, "HSE06": 1.87, "DD-RSH-CAM": 1.92}, {"member": "K", "note": "None is counted, though there may be one, in each method."}, {"member": "Ti", "note": "A spread carrier makes it less sure in DD-RSH-CAM. It isn't settled in r²SCAN and HSE06.", "DD-RSH-CAM": 0.07}, {"member": "Cr", "note": "A spread carrier makes it less sure in DD-RSH-CAM. It isn't settled in r²SCAN and HSE06.", "DD-RSH-CAM": 0.04}, {"member": "Fe", "r²SCAN": 0.75, "HSE06": 0.35, "DD-RSH-CAM": 0.16}, {"member": "Co", "note": "It isn't settled in DD-RSH-CAM.", "r²SCAN": 0.55, "HSE06": 0.13}, {"member": "Ni", "note": "It isn't settled in DD-RSH-CAM. HSE06 isn't given the part of the larger supercell's change that it has already gained.", "r²SCAN": 1.54, "HSE06": 1.17}, {"member": "Cu", "r²SCAN": 0.19, "HSE06": 0.08, "DD-RSH-CAM": 0.07}, {"member": "Zn", "note": "It is (+2/0) in each method.", "r²SCAN": 0.83, "HSE06": 0.79, "DD-RSH-CAM": 0.8}, {"member": "Mo", "r²SCAN": 1.09, "HSE06": 1.07, "DD-RSH-CAM": 1.09}, {"member": "Ru", "r²SCAN": 1.26, "HSE06": 1.29, "DD-RSH-CAM": 1.47}, {"member": "Pd", "r²SCAN": 1.96, "HSE06": 2.07, "DD-RSH-CAM": 2.08}, {"member": "Ta", "r²SCAN": 0.6, "HSE06": 0.57, "DD-RSH-CAM": 0.63}, {"member": "W", "r²SCAN": 1.04, "HSE06": 1.02, "DD-RSH-CAM": 1.07}, {"member": "Pt", "r²SCAN": 1.69, "HSE06": 1.74, "DD-RSH-CAM": 1.84}, {"member": "Au", "note": "It isn't settled in r²SCAN. ", "HSE06": 0.6, "DD-RSH-CAM": 0.63}], "agreement": {"margin": 0.05, "all methods": {"on_each_member's_sign": {"agree": 23, "disagree": 0, "too_close_to_tell": 2}, "on_each_pair's_order": {"agree": 273, "disagree": 6, "too_close_to_tell": 19}}, "DD-RSH-CAM against HSE06": {"on_each_member's_sign": {"agree": 23, "disagree": 0}, "on_each_pair's_order": {"agree": 240, "disagree": 1, "too_close_to_tell": 12}, "mean_difference": 0.027, "mean_absolute_difference_as_percent_of_the_mean_size": 4.2, "mean_absolute_difference_in_changes_between_members_as_percent_of_their_mean_size": 7.8}, "r²SCAN against HSE06": {"on_each_member's_sign": {"agree": 22, "disagree": 0, "too_close_to_tell": 2}, "on_each_pair's_order": {"agree": 255, "disagree": 5, "too_close_to_tell": 16}, "mean_difference": 0.0525, "mean_absolute_difference_as_percent_of_the_mean_size": 7.4, "mean_absolute_difference_in_changes_between_members_as_percent_of_their_mean_size": 17.2}}}, {"quantity": "the acceptor level, at which it turns negative, in eV above the valence-band top", "methods_and_checks": ["Each member is one guest atom in a supercell at one k-point, corrected for the cell's size, and usually by a larger cell in r²SCAN, which in narrow gaps has four. With VASP its structures were searched for in PBEsol and relaxed in r²SCAN, with rVV10 where that is named. The hybrids HSE06 and DD-RSH-CAM, in our DFT code, start mainly from those and from each other's, and r²SCAN's levels are set against HSE06's band edges, so the three aren't independent. Spin–orbit coupling is left out. Where an element has several sites, members may be on different ones. A value that isn't settled is left out, and the members' own records have further doubts. On 104 measured levels r²SCAN was 14% of the gap off on average, which passed our mark. It missed on 3d metals on a site and in Ge. On 105 measured levels HSE06 was 13% of the gap off on average, which passed our mark. It missed on 3d metals on a site, on interstitials and in Ge. On 98 measured levels DD-RSH-CAM was 16% of the gap off on average, which passed our mark. It missed on 3d metals on a site, on interstitials, in Ge, on single acceptors, on interstitial hydrogen and on 3d metals. The tests of the method as it's run here weren't blind: the calculation, and our rules for which values count, were refined after results on those cases had been seen, though nothing was fitted to them. In earlier blind tests against measurement, all three passed our mark on hydrogen and missed it on single donors, and r²SCAN passed it on 3d metals and missed it on single acceptors. A level in the gap is never negative, so the tally of signs says nothing here."], "members": [{"member": "H", "note": "It is (+1/−1) in each method.", "r²SCAN": 0.98, "HSE06": 0.99, "DD-RSH-CAM": 1.05}, {"member": "Li", "note": "None was found in each method."}, {"member": "B", "note": "It is (+1/−1) in HSE06 and DD-RSH-CAM. It was also given starting structures that our other runs suggested, which other members may have lacked. At a charge of +3 it has taken one Al's site in r²SCAN, so the atom without a site is the host's.", "r²SCAN": 1.52, "HSE06": 1.44, "DD-RSH-CAM": 1.5}, {"member": "C", "note": "It was also given starting structures that our other runs suggested, which other members may have lacked. At a charge of 0 it has taken one As's site in r²SCAN, so the atom without a site is the host's.", "r²SCAN": 1.61, "HSE06": 1.76, "DD-RSH-CAM": 1.82}, {"member": "N", "note": "It was also given starting structures that our other runs suggested, which other members may have lacked.", "r²SCAN": 0.99, "HSE06": 0.99, "DD-RSH-CAM": 1.06}, {"member": "O", "note": "It is (0/−2) in each method. It was also given starting structures that our other runs suggested, which other members may have lacked.", "r²SCAN": 0.91, "HSE06": 0.98, "DD-RSH-CAM": 1.03}, {"member": "F", "note": "It is (+1/−1) in each method.", "r²SCAN": 0.25, "HSE06": 0.3, "DD-RSH-CAM": 0.37}, {"member": "Na", "note": "None was found in each method."}, {"member": "Mg", "note": "None is counted, though there may be one, in each method. At a charge of 0 it has taken one In's site in r²SCAN, so the atom without a site is the host's."}, {"member": "Si", "note": "It is (0/−2) in each method. At a charge of +4 it has taken one Al's site in r²SCAN, so the atom without a site is the host's.", "r²SCAN": 1.92, "HSE06": 1.92, "DD-RSH-CAM": 1.98}, {"member": "P", "note": "It is (+1/−1) in each method. It was also given starting structures that our other runs suggested, which other members may have lacked.", "r²SCAN": 1.22, "HSE06": 1.24, "DD-RSH-CAM": 1.3}, {"member": "Cl", "note": "It is (+1/−1) in each method.", "r²SCAN": 0.96, "HSE06": 0.95, "DD-RSH-CAM": 1.0}, {"member": "Ar", "note": "None was found in each method. Its charges are probably the host's."}, {"member": "K", "note": "None is counted, though there may be one, in each method."}, {"member": "Ti", "note": "None was found in DD-RSH-CAM. None is counted, though there may be one, in r²SCAN and HSE06."}, {"member": "Cr", "note": "None was found in DD-RSH-CAM. None is counted, though there may be one, in r²SCAN and HSE06."}, {"member": "Fe", "note": "None was found in each method."}, {"member": "Co", "note": "None was found in HSE06. None is counted, though there may be one, in DD-RSH-CAM.", "r²SCAN": 2.0}, {"member": "Ni", "note": "None was found in r²SCAN and HSE06. None is counted, though there may be one, in DD-RSH-CAM. HSE06 isn't given the part of the larger supercell's change that it has already gained."}, {"member": "Cu", "note": "None was found in DD-RSH-CAM.", "r²SCAN": 2.0, "HSE06": 2.1}, {"member": "Zn", "note": "None is counted, though there may be one, in each method."}, {"member": "Mo", "note": "None is counted, though there may be one, in each method."}, {"member": "Ru", "note": "It is (0/−2) in r²SCAN and HSE06. None was found in DD-RSH-CAM.", "r²SCAN": 1.97, "HSE06": 2.02}, {"member": "Pd", "note": "None was found in each method."}, {"member": "Ta", "r²SCAN": 2.03, "HSE06": 2.06, "DD-RSH-CAM": 2.09}, {"member": "W", "note": "None was found in each method."}, {"member": "Pt", "r²SCAN": 2.04, "HSE06": 2.11, "DD-RSH-CAM": 2.18}, {"member": "Au", "note": "It isn't settled in r²SCAN. ", "HSE06": 1.72, "DD-RSH-CAM": 1.8}], "agreement": {"margin": 0.05, "all methods": {"on_each_member's_sign": {"agree": 14, "disagree": 0}, "on_each_pair's_order": {"agree": 76, "disagree": 0, "too_close_to_tell": 13}}, "HSE06 against r²SCAN": {"on_each_member's_sign": {"agree": 13, "disagree": 0}, "on_each_pair's_order": {"agree": 66, "disagree": 0, "too_close_to_tell": 12}, "mean_difference": 0.0354, "mean_absolute_difference_as_percent_of_the_mean_size": 3.5, "mean_absolute_difference_in_changes_between_members_as_percent_of_their_mean_size": 9.8}, "DD-RSH-CAM against r²SCAN": {"on_each_member's_sign": {"agree": 11, "disagree": 0}, "on_each_pair's_order": {"agree": 48, "disagree": 0, "too_close_to_tell": 7}, "mean_difference": 0.0864, "mean_absolute_difference_as_percent_of_the_mean_size": 6.9, "mean_absolute_difference_in_changes_between_members_as_percent_of_their_mean_size": 10.3}}}, {"quantity": "formation energy from the elements at 0 K, with the Fermi level in mid-gap, in eV", "methods_and_checks": ["The guest comes from its element at 0 K, and any atom that it replaces returns to its own, so no compound limits their chemical potentials. The Fermi level is in the middle of HSE06's gap, and each method has its own lowest charge there. The elements have r²SCAN's structures and magnetic orders in each method, but for weak moments and moves worth under 0.05 eV, and any change that r²SCAN found in a larger supercell is added in each. Unless it's noted otherwise, the r²SCAN and rev-vdW-DF2 values are VASP's, shifted by our DFT code's difference from it on single points in r²SCAN. The HSE06 value comes from the same code and supercells as its levels, with no dispersion forces. The rev-vdW-DF2 value comes from single points in VASP on r²SCAN's structures and spins, at each charge within 0.5 eV of the lowest in r²SCAN. HSE06's and rev-vdW-DF2's formation energies haven't been checked against measurements."], "members": [{"member": "H", "r²SCAN": 1.29, "HSE06": 1.31, "rev-vdW-DF2": 1.14}, {"member": "Li", "r²SCAN": -0.46, "HSE06": -0.43, "rev-vdW-DF2": -0.4}, {"member": "B", "note": "It was also given starting structures that our other runs suggested, which other members may have lacked. At a charge of +3 it has taken one Al's site in r²SCAN, so the atom without a site is the host's.", "r²SCAN": 3.76, "HSE06": 3.8, "rev-vdW-DF2": 3.7}, {"member": "C", "note": "It was also given starting structures that our other runs suggested, which other members may have lacked. At a charge of 0 it has taken one As's site in r²SCAN, so the atom without a site is the host's.", "r²SCAN": 4.09, "HSE06": 4.15, "rev-vdW-DF2": 3.69}, {"member": "N", "note": "It was also given starting structures that our other runs suggested, which other members may have lacked.", "r²SCAN": 1.91, "HSE06": 2.14, "rev-vdW-DF2": 1.77}, {"member": "O", "note": "It was also given starting structures that our other runs suggested, which other members may have lacked.", "r²SCAN": -1.86, "HSE06": -1.59, "rev-vdW-DF2": -2.04}, {"member": "F", "r²SCAN": -3.13, "HSE06": -2.9, "rev-vdW-DF2": -3.12}, {"member": "Na", "r²SCAN": 0.58, "HSE06": 0.72, "rev-vdW-DF2": 0.73}, {"member": "Mg", "note": "At a charge of 0 it has taken one In's site in r²SCAN, so the atom without a site is the host's.", "r²SCAN": 1.16, "HSE06": 1.22, "rev-vdW-DF2": 1.22}, {"member": "Si", "note": "The charge in mid-gap is 0 in r²SCAN, 0 in HSE06, +2 in rev-vdW-DF2. At a charge of +4 it has taken one Al's site in r²SCAN, so the atom without a site is the host's.", "r²SCAN": 3.91, "HSE06": 3.81, "rev-vdW-DF2": 3.57}, {"member": "P", "note": "It was also given starting structures that our other runs suggested, which other members may have lacked.", "r²SCAN": 2.89, "HSE06": 2.82, "rev-vdW-DF2": 2.76}, {"member": "Cl", "r²SCAN": 1.25, "HSE06": 1.35, "rev-vdW-DF2": 0.97}, {"member": "Ar", "note": "Its charges are probably the host's.", "r²SCAN": 4.31, "HSE06": 4.35, "rev-vdW-DF2": 3.93}, {"member": "K", "r²SCAN": 2.36, "HSE06": 2.51, "rev-vdW-DF2": 2.21}, {"member": "Ti", "r²SCAN": 1.38, "rev-vdW-DF2": 1.75}, {"member": "Cr", "r²SCAN": 1.64, "rev-vdW-DF2": 2.14}, {"member": "Fe", "note": "HSE06's value rests on elemental Fe, and a hybrid is poorly suited to a magnetic metal.", "r²SCAN": 2.29, "HSE06": 1.77, "rev-vdW-DF2": 2.51}, {"member": "Co", "note": "HSE06's value rests on elemental Co, and a hybrid is poorly suited to a magnetic metal.", "r²SCAN": 1.75, "HSE06": 0.98, "rev-vdW-DF2": 2.15}, {"member": "Ni", "note": "HSE06's value rests on elemental Ni, and a hybrid is poorly suited to a magnetic metal. HSE06 isn't given the part of the larger supercell's change that it has already gained.", "r²SCAN": 1.29, "HSE06": 1.0, "rev-vdW-DF2": 1.21}, {"member": "Cu", "r²SCAN": 1.35, "HSE06": 1.11, "rev-vdW-DF2": 1.37}, {"member": "Zn", "r²SCAN": 2.06, "HSE06": 2.02, "rev-vdW-DF2": 2.12}, {"member": "Mo", "note": "The charge in mid-gap is 0 in r²SCAN, +1 in HSE06, 0 in rev-vdW-DF2. HSE06's value rests on elemental Mo, and a hybrid is poorly suited to a metal with partly filled d bands.", "r²SCAN": 3.36, "HSE06": 3.19, "rev-vdW-DF2": 3.39}, {"member": "Ru", "note": "HSE06's value rests on elemental Ru, and a hybrid is poorly suited to a metal with partly filled d bands.", "r²SCAN": 2.43, "HSE06": 1.97, "rev-vdW-DF2": 2.73}, {"member": "Pd", "note": "HSE06's value rests on elemental Pd, and a hybrid is poorly suited to a metal with partly filled d bands.", "r²SCAN": 0.82, "HSE06": 0.37, "rev-vdW-DF2": 0.76}, {"member": "Ta", "note": "The charge in mid-gap is +2 in r²SCAN, +2 in HSE06, +1 in rev-vdW-DF2. HSE06's value rests on elemental Ta, and a hybrid is poorly suited to a metal with partly filled d bands.", "r²SCAN": 3.83, "HSE06": 3.72, "rev-vdW-DF2": 3.98}, {"member": "W", "note": "The charge in mid-gap is +1 in r²SCAN, +1 in HSE06, 0 in rev-vdW-DF2. HSE06's value rests on elemental W, and a hybrid is poorly suited to a metal with partly filled d bands.", "r²SCAN": 4.7, "HSE06": 4.64, "rev-vdW-DF2": 4.65}, {"member": "Pt", "note": "HSE06's value rests on elemental Pt, and a hybrid is poorly suited to a metal with partly filled d bands.", "r²SCAN": 1.3, "HSE06": 1.0, "rev-vdW-DF2": 1.43}, {"member": "Au", "HSE06": 2.1}], "agreement": {"margin": 0.1, "all methods": {"on_each_member's_sign": {"agree": 27, "disagree": 0}, "on_each_pair's_order": {"agree": 302, "disagree": 24, "too_close_to_tell": 25}}, "rev-vdW-DF2 against r²SCAN": {"on_each_member's_sign": {"agree": 27, "disagree": 0}, "on_each_pair's_order": {"agree": 315, "disagree": 4, "too_close_to_tell": 32}, "mean_difference": 0.00222, "mean_absolute_difference_as_percent_of_the_mean_size": 7.9, "mean_absolute_difference_in_changes_between_members_as_percent_of_their_mean_size": 13.4}, "HSE06 against r²SCAN": {"on_each_member's_sign": {"agree": 25, "disagree": 0}, "on_each_pair's_order": {"agree": 268, "disagree": 12, "too_close_to_tell": 20}, "mean_difference": -0.0884, "mean_absolute_difference_as_percent_of_the_mean_size": 8.5, "mean_absolute_difference_in_changes_between_members_as_percent_of_their_mean_size": 14.0}}}, {"quantity": "its charge with the Fermi level in mid-gap", "methods_and_checks": ["Each member is one guest atom in a supercell at one k-point, corrected for the cell's size, and usually by a larger cell in r²SCAN, which in narrow gaps has four. With VASP its structures were searched for in PBEsol and relaxed in r²SCAN, with rVV10 where that is named. The hybrids HSE06 and DD-RSH-CAM, in our DFT code, start mainly from those and from each other's, and r²SCAN's levels are set against HSE06's band edges, so the three aren't independent. Spin–orbit coupling is left out. Where an element has several sites, members may be on different ones. A value that isn't settled is left out, and the members' own records have further doubts. On 104 measured levels r²SCAN was 14% of the gap off on average, which passed our mark. It missed on 3d metals on a site and in Ge. On 105 measured levels HSE06 was 13% of the gap off on average, which passed our mark. It missed on 3d metals on a site, on interstitials and in Ge. On 98 measured levels DD-RSH-CAM was 16% of the gap off on average, which passed our mark. It missed on 3d metals on a site, on interstitials, in Ge, on single acceptors, on interstitial hydrogen and on 3d metals. The tests of the method as it's run here weren't blind: the calculation, and our rules for which values count, were refined after results on those cases had been seen, though nothing was fitted to them. In earlier blind tests against measurement, all three passed our mark on hydrogen and missed it on single donors, and r²SCAN passed it on 3d metals and missed it on single acceptors. In the tallies, a charge of 0 or two equal charges count as too close to tell."], "members": [{"member": "H", "r²SCAN": -1.0, "HSE06": -1.0, "DD-RSH-CAM": -1.0}, {"member": "Li", "r²SCAN": 1.0, "HSE06": 1.0, "DD-RSH-CAM": 1.0}, {"member": "B", "note": "It was also given starting structures that our other runs suggested, which other members may have lacked. At a charge of +3 it has taken one Al's site in r²SCAN, so the atom without a site is the host's.", "r²SCAN": 1.0, "HSE06": 1.0, "DD-RSH-CAM": 1.0}, {"member": "C", "note": "It was also given starting structures that our other runs suggested, which other members may have lacked. At a charge of 0 it has taken one As's site in r²SCAN, so the atom without a site is the host's.", "r²SCAN": 0.0, "HSE06": 0.0, "DD-RSH-CAM": 0.0}, {"member": "N", "note": "It was also given starting structures that our other runs suggested, which other members may have lacked.", "r²SCAN": -1.0, "HSE06": -1.0, "DD-RSH-CAM": -1.0}, {"member": "O", "note": "It was also given starting structures that our other runs suggested, which other members may have lacked.", "r²SCAN": -2.0, "HSE06": -2.0, "DD-RSH-CAM": -2.0}, {"member": "F", "r²SCAN": -1.0, "HSE06": -1.0, "DD-RSH-CAM": -1.0}, {"member": "Na", "r²SCAN": 1.0, "HSE06": 1.0, "DD-RSH-CAM": 1.0}, {"member": "Mg", "note": "At a charge of 0 it has taken one In's site in r²SCAN, so the atom without a site is the host's.", "r²SCAN": 2.0, "HSE06": 2.0, "DD-RSH-CAM": 2.0}, {"member": "Si", "note": "At a charge of +4 it has taken one Al's site in r²SCAN, so the atom without a site is the host's.", "r²SCAN": 0.0, "HSE06": 0.0, "DD-RSH-CAM": 0.0}, {"member": "P", "note": "It was also given starting structures that our other runs suggested, which other members may have lacked.", "r²SCAN": 1.0, "HSE06": 1.0, "DD-RSH-CAM": 1.0}, {"member": "Cl", "r²SCAN": -1.0, "HSE06": -1.0, "DD-RSH-CAM": -1.0}, {"member": "Ar", "note": "Its charges are probably the host's.", "r²SCAN": 0.0, "HSE06": 0.0, "DD-RSH-CAM": 0.0}, {"member": "K", "r²SCAN": 1.0, "HSE06": 1.0, "DD-RSH-CAM": 1.0}, {"member": "Ti", "r²SCAN": 1.0, "DD-RSH-CAM": 1.0}, {"member": "Cr", "r²SCAN": 1.0, "DD-RSH-CAM": 1.0}, {"member": "Fe", "r²SCAN": 1.0, "HSE06": 1.0, "DD-RSH-CAM": 2.0}, {"member": "Co", "r²SCAN": 1.0, "HSE06": 1.0}, {"member": "Ni", "note": "HSE06 isn't given the part of the larger supercell's change that it has already gained.", "r²SCAN": 0.0, "HSE06": 0.0}, {"member": "Cu", "r²SCAN": 1.0, "HSE06": 1.0, "DD-RSH-CAM": 1.0}, {"member": "Zn", "r²SCAN": 2.0, "HSE06": 2.0, "DD-RSH-CAM": 2.0}, {"member": "Mo", "r²SCAN": 0.0, "HSE06": 1.0, "DD-RSH-CAM": 1.0}, {"member": "Ru", "r²SCAN": 0.0, "HSE06": 0.0, "DD-RSH-CAM": 0.0}, {"member": "Pd", "r²SCAN": 0.0, "HSE06": 0.0, "DD-RSH-CAM": 0.0}, {"member": "Ta", "r²SCAN": 2.0, "HSE06": 2.0, "DD-RSH-CAM": 2.0}, {"member": "W", "r²SCAN": 1.0, "HSE06": 1.0, "DD-RSH-CAM": 1.0}, {"member": "Pt", "r²SCAN": 0.0, "HSE06": 0.0, "DD-RSH-CAM": 0.0}, {"member": "Au", "HSE06": 1.0, "DD-RSH-CAM": 1.0}], "agreement": {"all methods": {"on_each_member's_sign": {"agree": 20, "disagree": 0, "too_close_to_tell": 8}, "on_each_pair's_order": {"agree": 257, "disagree": 0, "too_close_to_tell": 113}}, "HSE06 against r²SCAN": {"on_each_member's_sign": {"agree": 17, "disagree": 0, "too_close_to_tell": 8}, "on_each_pair's_order": {"agree": 218, "disagree": 0, "too_close_to_tell": 82}, "mean_difference": 0.04, "mean_absolute_difference_as_percent_of_the_mean_size": 4.8, "mean_absolute_difference_in_changes_between_members_as_percent_of_their_mean_size": 6.9}, "DD-RSH-CAM against r²SCAN": {"on_each_member's_sign": {"agree": 18, "disagree": 0, "too_close_to_tell": 7}, "on_each_pair's_order": {"agree": 213, "disagree": 0, "too_close_to_tell": 87}, "mean_difference": 0.08, "mean_absolute_difference_as_percent_of_the_mean_size": 9.1, "mean_absolute_difference_in_changes_between_members_as_percent_of_their_mean_size": 13.3}}}, {"quantity": "the distance from the guest to its nearest atom at that charge, in Å", "methods_and_checks": ["It is VASP's, in the first supercell, after a search in PBEsol, and wasn't checked against measurement. Each functional relaxes from the last one's structure, and stops once it's predicted to gain under 8 meV more (16 in r²SCAN, after its first step), so distances may be a few hundredths of an Å off its own minimum, or still the last one's."], "members": [{"member": "H", "r²SCAN": 1.83}, {"member": "Li", "r²SCAN": 2.54}, {"member": "B", "note": "It was also given starting structures that our other runs suggested, which other members may have lacked. At a charge of +3 it has taken one Al's site in r²SCAN, so the atom without a site is the host's.", "r²SCAN": 2.0}, {"member": "C", "note": "It was also given starting structures that our other runs suggested, which other members may have lacked. At a charge of 0 it has taken one As's site in r²SCAN, so the atom without a site is the host's.", "r²SCAN": 1.93}, {"member": "N", "note": "It was also given starting structures that our other runs suggested, which other members may have lacked.", "r²SCAN": 1.79}, {"member": "O", "note": "It was also given starting structures that our other runs suggested, which other members may have lacked.", "r²SCAN": 1.86}, {"member": "F", "r²SCAN": 1.96}, {"member": "Na", "r²SCAN": 2.62}, {"member": "Mg", "note": "At a charge of 0 it has taken one In's site in r²SCAN, so the atom without a site is the host's.", "r²SCAN": 2.57}, {"member": "Si", "note": "At a charge of +4 it has taken one Al's site in r²SCAN, so the atom without a site is the host's.", "r²SCAN": 2.31}, {"member": "P", "note": "It was also given starting structures that our other runs suggested, which other members may have lacked.", "r²SCAN": 2.25}, {"member": "Cl", "r²SCAN": 2.39}, {"member": "Ar", "note": "Its charges are probably the host's.", "r²SCAN": 2.63}, {"member": "K", "r²SCAN": 2.76}, {"member": "Ti", "r²SCAN": 2.65}, {"member": "Cr", "r²SCAN": 2.58}, {"member": "Fe", "r²SCAN": 2.37}, {"member": "Co", "r²SCAN": 2.54}, {"member": "Ni", "note": "HSE06 isn't given the part of the larger supercell's change that it has already gained.", "r²SCAN": 2.36}, {"member": "Cu", "r²SCAN": 2.46}, {"member": "Zn", "r²SCAN": 2.46}, {"member": "Mo", "r²SCAN": 2.55}, {"member": "Ru", "r²SCAN": 2.51}, {"member": "Pd", "r²SCAN": 2.64}, {"member": "Ta", "r²SCAN": 2.69}, {"member": "W", "r²SCAN": 2.57}, {"member": "Pt", "r²SCAN": 2.46}]}]}